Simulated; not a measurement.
{"formula": "SrBi2ZrO6", "space_group": "R3", "property": "Bader charges", "method": {"name": "r²SCAN, with Bader's analysis of the density", "program": "our DFT code", "known_error": "In our tests on over 100 crystals, our DFT code's and VASP's mean charges of an element differed by 0.01 e in the median, and by about 0.3 e at most, in perchlorates, where our DFT code's match a calculation with all the electrons."}, "notes": ["Sites are numbered by element in the order of the structure's list, and are given only where an element's atoms differ by 0.05 e or more.", "A Bader charge is not an oxidation state: in a salt it's usually smaller, and in an alloy it also counts how the atoms share the space.", "Our own script averages the atoms' charges, and gives any maximum of the density on a bond between two like atoms of a non-metal or metalloid to those atoms.", "The values leave out spin–orbit coupling.", "The remaining notes are on the crystal's structure and ground state.", "With spin–orbit coupling a gap in r²SCAN is usually too narrow, so it needn't be nearer the real one than the gap without."], "caution": "The crystal's structure or ground state is in some doubt; see the notes after the results.", "values": {"mean_charges_e": {"Sr": 1.61, "Bi": 1.89, "Zr": 2.61, "O": -1.33}, "charges_of_unlike_sites_e": {"Bi1": 1.86, "Bi2": 1.92}, "mean_basin_volumes_Å3": {"Bi": 19.9, "Sr": 16.8, "Zr": 10.8, "O": 15.2}}, "structure": {"cell": {"a": 6.033, "c": 15.103}, "sites": [["Bi", "3a", 0, 0, 0], ["Bi", "3a", 0, 0, 0.4985], ["Sr", "3a", 0, 0, 0.7202], ["Zr", "3a", 0, 0, 0.2084], ["O", "9b", 0.0729, 0.4113, 0.7704], ["O", "9b", 0.0745, 0.7333, 0.264]], "relaxed_in": "r²SCAN", "starting_structure": "a guess, made by putting other elements into a known structure and scaling its cell"}, "ground_state": {"method": "r²SCAN", "program": "our DFT code", "energy_above_hull_meV_per_atom": 92, "magnetic_order": "none"}, "notes_on_the_results": {"notes": ["The remaining notes are on the crystal's structure and ground state.", "The crystal's relaxation moved far from the starting structure.", "Without spin–orbit coupling, a wide gap in r²SCAN of an oxide of Bi is typically within about 10% of the measured edge of absorption."]}, "run_times": {"this_property": ["Our DFT code, r²SCAN single point with Bader charges (10 atoms, 6×6×6 k-mesh): 15 s on 4 vCPUs (AMD EPYC)."]}}